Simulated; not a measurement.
{"formula": "MgZrAu4", "space_group": "Cmmm", "property": "Bader charges", "method": {"name": "r²SCAN, with Bader's analysis of the density", "program": "our DFT code", "known_error": "In our tests on over 100 crystals, our DFT code's and VASP's mean charges of an element differed by 0.01 e in the median, and by about 0.3 e at most, in perchlorates, where our DFT code's match a calculation with all the electrons."}, "notes": ["Sites are numbered by element in the order of the structure's list, and are given only where an element's atoms differ by 0.05 e or more.", "A Bader charge is not an oxidation state: in a salt it's usually smaller, and in an alloy it also counts how the atoms share the space.", "Our own script averages the atoms' charges, and gives any maximum of the density on a bond between two like atoms of a non-metal or metalloid to those atoms.", "Electrons between the atoms, as in an electride, count as an atom's unless the density has a maximum there.", "The values leave out spin–orbit coupling."], "caution": "The crystal's structure or ground state is in some doubt; see the notes after the results.", "values": {"mean_charges_e": {"Mg": 1.65, "Zr": 1.83, "Au": -0.87}, "charges_of_unlike_sites_e": {"Au1": -0.83, "Au2": -0.91}, "mean_basin_volumes_Å3": {"Mg": 5.6, "Zr": 12.9, "Au": 22.5}}, "structure": {"cell": {"a": 4.976, "b": 8.74, "c": 5.001}, "sites": [["Mg", "2a", 0, 0, 0], ["Zr", "2c", 0.5, 0, 0.5], ["Au", "4i", 0, 0.3364, 0], ["Au", "4j", 0, 0.1639, 0.5]], "relaxed_in": "r²SCAN", "starting_structure": "a guess, made by putting other elements into another crystal's structure, and relaxing or resizing it with learned potentials"}, "ground_state": {"method": "r²SCAN", "program": "our DFT code", "energy_above_hull_meV_per_atom": 0, "magnetic_order": "none"}, "notes_on_the_results": {"notes": ["The remaining notes are on the crystal's structure and ground state.", "Learned potentials relaxed some other structures of this formula and put them higher, and DFT didn't calculate them, so one may still be lower."]}, "run_times": {"this_property": ["Our DFT code, r²SCAN single point with Bader charges (6 atoms, 800 k-points): 23 s on 4 vCPUs (AMD EPYC)."]}}